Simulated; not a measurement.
{"material": "Fm-3m ZrC(100) on Aea2 Si₂CN₄(100)", "family": "metals on semiconductors and insulators", "design": {"substrate": "Si2CN4", "film": "ZrC", "fit": 1}, "method": "One abrupt interface between two stoichiometric slabs in vacuum, at 0 K, with the film strained to the substrate. Indices are on the axes of each space group's standard setting. Each crystal was relaxed beforehand in r²SCAN+rVV10 in VASP. The learned potential PET-MAD ranked its faces and endings, and with D3 chose the arrangement, and but for magnetic metals and some other magnets set the film's thinning and inner displacements and each slab's far face, which DFT holds as they are. r²SCAN+rVV10 in our DFT code (PAW, 480 eV, dipole correction) relaxed up to 6 Å on each side of the interface, and the same atoms of each slab alone, for up to three pairs of endings. The values are those of the pair with the highest work of separation less the cost of its two cuts, which is the potential's less what the bare slabs gain in DFT. Band edges are those of the unstrained bulk crystals in HSE06, plus any spin–orbit shift from r²SCAN in VASP, lined up by the atoms' potentials in each slab's middle, and followed to the interface along any field there.", "check_against_measurements": {"summary": "The barriers were compared with published measurements on 249 pairs, whatever face was measured and with a pair's two barriers related by its measured gap, and were 0.45 eV off for electrons and 0.53 for holes (root mean square), with the largest misses on wide gaps. Their differences between two substrates under one metal beat predicting none, though for electrons only narrowly without the gaps of over 5 eV, but those between two metals on one substrate didn't: they were 0.44 eV off against 0.38, though 70% of those measured at 0.2 eV or more had the right sign. The works were compared with those of 62 pairs, mostly from liquid drops on ceramics or glass and then raised by 28% (the median by which the solid metals' calculated surface energies exceed their liquids' measured surface tensions), and were 0.76 J/m² too high on average, most of all on nitrides, SiC and diamond, and their differences were worse than predicting none (1.04 against 0.54 J/m²). The dipole is unchecked. Where two metals' barriers were calculated to differ by 0.65 eV or more, the measured difference was typically a third of that, so a ranking of metals is the calculation's, and may not hold in real contacts. The 25 electron barriers that were calculated at 0.6 eV or less, with 1.5 eV or more for holes, were 0.5 eV too low on average. About a fifth of the library was added after this comparison: most of its magnets, ordered alloys and semimetals, every crystal of over 24 atoms, and those with Pr, Nd or a noble gas. Eleven electron barriers with those metals, seven of them Cr's, were then 0.77 eV off, or 0.43 without Cr on BN, which was 2.2 eV too low. Three more were stopped unfinished.", "properties": {"electron barrier": {"bar": "missed, with an error in a change of substrate of 0.63 eV, against a bar of 0.40 and 1.31 for predicting no change", "least_change_taken_as_resolved": "0.65 eV"}, "hole barrier": {"bar": "missed, with an error in a change of substrate of 0.80 eV, against a bar of 0.40 and 1.71 for predicting no change", "least_change_taken_as_resolved": "0.8 eV"}}, "failed": {"a barrier's change between two metals on one substrate": "an error of 0.44 eV, against a bar of 0.40 and 0.38 for predicting no change", "work of separation": "an error in a change of 1.04 J/m², against a bar of 0.45 and 0.54 for predicting no change"}}, "warnings": ["Nothing tests how far the two crystals would react in time, or whether this interface could be grown. Other faces, endings or oxygen contents can give very different values."], "caution": "Some of these results are doubtful; see the notes after them.", "substrate": {"formula": "Si2CN4", "space_group": "Aea2", "lattice_lengths_A": [5.447, 13.937, 4.835], "face": "(100)", "cells_in_the_ending": 1, "outer_planes_before_relaxing": "SiN, CN₂ at 0.7 Å, SiN at 1.3 Å, SiN at 2.8 Å", "on_the_relaxed_bare_face": "each element's outermost atom lies at a depth of 0.0 Å for N, 0.4 Å for C and 0.5 Å for Si", "hse06_gap_eV": 5.77, "r2scan_rvv10_gap_without_spin_orbit_coupling_eV": 4.9, "spin_orbit_coupling_included": false, "bare_ionisation_energy_eV": 7.69, "bare_electron_affinity_eV": 1.92}, "film": {"formula": "ZrC", "space_group": "Fm-3m", "lattice_lengths_A": [4.705, 4.705, 4.705], "face": "(100)", "cells_in_the_ending": 1, "outer_planes_before_relaxing": "ZrC, ZrC at 2.4 Å", "on_the_relaxed_bare_face": "each element's outermost atom lies at a depth of 0.0 Å for C and 0.0 Å for Zr", "note": "The lattice lengths are the unstrained crystal's, and the bare levels the strained film's.", "bare_work_function_eV": 4.07}, "fit": "3 cells of ZrC(100) on 1 of Si₂CN₄(100), with [001] along [001], in 33.7 Å² and 79 atoms; the film is strained by +2.8% and −1.3% in the plane and −0.1% along its normal", "values": {"electron_barrier_eV": 3.64, "hole_barrier_eV": 2.13, "work_of_separation_J_per_m2": 1.95, "shortest_distance_across_A": 1.9, "interface_dipole_eV": -1.49}, "standard_errors": {}, "definitions": {"electron_barrier_eV": "The substrate's conduction edge less the Fermi level.", "hole_barrier_eV": "The Fermi level less the substrate's valence edge.", "work_of_separation_J_per_m2": "The energy to part the interface into two relaxed slabs, with the film still strained.", "shortest_distance_across_A": "The shortest distance between an atom of the substrate and one of the film.", "interface_dipole_eV": "How far joining raises the film's levels against the substrate's, from where a common vacuum level puts them."}, "search": ["the learned potential PET-MAD, with D3's dispersion, relaxed 32 placings, and has a work of separation of 2.17 J/m² for this one", "Si₂CN₄ ends, before relaxing and in one cell of its face, in SiN, CN₂ at 0.7 Å, SiN at 1.3 Å, SiN at 2.8 Å", "ZrC ends, before relaxing and in one cell of its face, in ZrC, ZrC at 2.4 Å"], "other_endings": [], "bonding": "shortest distance across 1.90 Å (C–Si, the film's atom first); contacts within 1.17 times their covalent radii and 0.7 Å of both atoms' shortest: C–Si 3.0 per nm² at 1.90 Å, Zr–N 5.9 per nm² at 2.12–2.41 Å", "structure": {"cell_A": [[4.835, 0.0, 0.0], [2.418, 6.968, 0.0], [0.0, 0.0, 43.2]], "symbols": "N Si N C N Si N N Si N C N Si N N Si N C N Si N N Si N C N Si N N Si N C N Si N N Si N C N Si N N Si N C N Si N Zr C Zr C Zr C Zr C Zr C Zr C Zr C Zr C Zr C Zr C Zr C Zr C Zr C Zr C Zr C", "substrate_atoms": 49, "positions_from_the_learned_potential_A": [[4.1, 2.68, 7.1], [2.61, 2.33, 7.59], [1.89, 0.84, 7.53], [4.55, 6.6, 7.56], [4.68, 5.42, 7.59], [4.81, 3.79, 8.12], [1.66, 3.5, 8.39], [4.1, 3.74, 9.73], [2.42, 4.1, 9.85], [2.15, 5.76, 10.03], [7.04, 6.93, 10.33], [4.61, 1.13, 10.62], [4.84, 2.79, 10.96], [1.67, 3.19, 11.12], [4.1, 3.17, 12.47], [2.42, 2.82, 12.62], [2.14, 1.2, 13.01], [2.18, 0.0, 13.15], [4.56, 5.77, 13.29], [4.84, 4.15, 13.68], [1.68, 3.8, 13.83], [4.1, 3.8, 15.19], [2.42, 4.15, 15.35], [2.14, 5.77, 15.73], [4.59, 0.0, 15.87], [4.56, 1.2, 16.01], [4.84, 2.82, 16.4], [1.68, 3.17, 16.55], [4.1, 3.17, 17.92], [2.42, 2.82, 18.07], [2.14, 1.2, 18.46], [2.18, 0.0, 18.6], [4.56, 5.77, 18.74], [4.84, 4.15, 19.12], [1.68, 3.8, 19.28], [4.11, 3.75, 20.65], [2.42, 4.05, 20.81], [2.13, 5.63, 21.37], [6.99, 6.83, 21.3], [4.53, 1.06, 21.24], [4.84, 2.65, 21.76], [1.69, 2.93, 21.88], [4.1, 2.86, 23.33], [2.42, 2.46, 23.36], [2.26, 0.72, 23.44], [4.67, 6.58, 23.9], [4.64, 5.47, 24.43], [4.86, 3.72, 24.66], [1.67, 3.29, 24.59], [4.53, 5.79, 36.03], [2.11, 5.79, 36.1], [2.11, 5.79, 33.74], [4.53, 5.79, 33.78], [4.53, 5.79, 31.43], [2.11, 5.79, 31.43], [2.11, 5.76, 29.1], [4.53, 5.76, 29.08], [4.51, 5.87, 26.78], [2.12, 5.82, 26.83], [4.53, 1.14, 36.03], [2.11, 1.14, 36.1], [2.11, 1.14, 33.74], [4.53, 1.14, 33.78], [4.53, 1.14, 31.43], [2.11, 1.14, 31.43], [2.11, 1.17, 29.1], [4.53, 1.17, 29.06], [4.52, 1.09, 26.83], [2.14, 1.11, 26.83], [2.11, 3.47, 36.03], [4.53, 3.47, 36.1], [4.53, 3.47, 33.74], [2.11, 3.47, 33.78], [2.11, 3.47, 31.43], [4.53, 3.47, 31.43], [4.54, 3.48, 29.1], [2.1, 3.47, 29.08], [2.15, 3.47, 26.66], [4.46, 3.48, 26.47]], "relaxed_positions_A": [[4.1, 2.68, 7.1], [2.61, 2.33, 7.59], [1.89, 0.84, 7.53], [4.55, 6.6, 7.56], [4.68, 5.42, 7.59], [4.81, 3.79, 8.12], [1.66, 3.5, 8.39], [4.1, 3.74, 9.73], [2.42, 4.1, 9.85], [2.15, 5.76, 10.03], [7.04, 6.93, 10.33], [4.61, 1.13, 10.62], [4.84, 2.79, 10.96], [1.67, 3.19, 11.12], [4.1, 3.17, 12.47], [2.42, 2.82, 12.62], [2.14, 1.2, 13.01], [2.18, 0.0, 13.15], [4.56, 5.77, 13.29], [4.84, 4.15, 13.68], [1.68, 3.8, 13.83], [4.1, 3.8, 15.19], [2.42, 4.15, 15.35], [2.14, 5.77, 15.73], [4.59, 0.0, 15.87], [4.56, 1.2, 16.01], [4.84, 2.82, 16.4], [1.68, 3.17, 16.55], [4.1, 3.17, 17.92], [2.42, 2.82, 18.07], [2.14, 1.2, 18.46], [2.18, 0.0, 18.6], [4.56, 5.77, 18.74], [4.84, 4.15, 19.12], [1.68, 3.8, 19.28], [4.11, 3.75, 20.65], [2.42, 4.06, 20.81], [2.1, 5.63, 21.36], [6.97, 6.84, 21.29], [4.52, 1.07, 21.22], [4.84, 2.65, 21.77], [1.7, 2.93, 21.89], [4.1, 2.84, 23.34], [2.42, 2.45, 23.37], [2.21, 0.72, 23.45], [4.65, 6.57, 23.89], [4.62, 5.46, 24.4], [4.87, 3.72, 24.65], [1.68, 3.31, 24.6], [4.53, 5.8, 36.02], [2.12, 5.8, 36.09], [2.12, 5.8, 33.74], [4.53, 5.8, 33.77], [4.53, 5.8, 31.42], [2.12, 5.8, 31.42], [2.12, 5.78, 29.08], [4.53, 5.77, 29.07], [4.52, 5.87, 26.78], [2.14, 5.85, 26.82], [4.53, 1.16, 36.02], [2.12, 1.16, 36.09], [2.12, 1.16, 33.74], [4.53, 1.16, 33.77], [4.53, 1.16, 31.42], [2.12, 1.16, 31.42], [2.11, 1.18, 29.08], [4.54, 1.18, 29.04], [4.53, 1.1, 26.83], [2.16, 1.13, 26.83], [2.11, 3.48, 36.02], [4.54, 3.48, 36.09], [4.53, 3.48, 33.74], [2.11, 3.48, 33.77], [2.12, 3.48, 31.42], [4.53, 3.48, 31.42], [4.55, 3.5, 29.08], [2.1, 3.48, 29.08], [2.16, 3.47, 26.66], [4.47, 3.49, 26.5]], "largest_force_eV_per_A": 0.011}, "notes_on_the_results": {"known_limit": "Against measurements of liquid metals on crystals with a gap, this method's works of separation did worse than predicting no change. They are those of ideal, clean faces, and can be many times the measured ones, above all on diamond, SiC and nitrides. Our DFT code often warns that a k-mesh, which is shifted off Γ, lacks the crystal's symmetry. For 107 bulk crystals with that warning, the HSE06 gaps were within 0.1 eV of VASP's. Its effect on the slabs is untested. "}, "run_times": ["structure search with the learned potential PET-MAD and D3 (79 atoms): 173 s on 16 vCPUs (Intel Xeon).", "r²SCAN+rVV10 potentials and edges of a bulk crystal in our DFT code (14 atoms): 5 s on 16 vCPUs (AMD EPYC).", "HSE06 band edges of a bulk crystal in our DFT code (14 atoms): 16 s on 16 vCPUs (AMD EPYC).", "r²SCAN+rVV10 relaxation of a slab in our DFT code, 3 runs (30 to 79 atoms): 37 to 89 s each on 16 vCPUs (AMD EPYC).", "r²SCAN+rVV10 single point of a slab in our DFT code, 3 runs (30 to 79 atoms): 42 to 119 s each on 16 vCPUs (Intel Xeon)."]}